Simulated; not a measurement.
{"reaction": "Rh(CH2CHCH2)3 + AlH(CH3)2 → RhH(CH2CHCH2)2 + Al(CH2CHCH2)(CH3)2", "what": "Exchange of ligands in the gas: CH2CHCH2 on Rh changes places with H on the Al of AlH(CH3)2.", "abbreviations": {"CH2CHCH2": "allyl"}, "about": "One reaction of two uncharged molecules in the gas. The first is a precursor for atomic layer or chemical vapour deposition, a fragment of one or the product of its earlier exchanges, and the other a co-reactant, etchant, by-product or radical that it may meet. Such reactions run where doses overlap, and are only analogues of those on a surface. The reaction was listed by rule, so the same pair may react faster in another way, and its molecules may never have been made. Each is taken as a monomer, though some, such as BH3 and many of Al's, dimerise. Formulas show which atoms are joined, and no multiple bonds.", "method": {"program": "PySCF 2.15.1, in Gaussian basis sets with density fitting. Elements beyond Kr have scalar-relativistic core potentials, and lighter ones no relativity.", "search": "The learned potential OrbMol-v2 searched each molecule's shapes, conformers and spins. It sought the path from random guesses with the bonds half made, and by drawing the free molecules together, and followed each saddle down on both sides. Isomers of one complex are taken to interconvert freely.", "structures": "The lowest few forms of each molecule and the lowest path's saddles were relaxed in ωB97X-D3(BJ), in def2-TZVP with def2-SVP on C and H. So were that path's intermediates, and the reactants' complex and the deepest one where the potential binds them by over 34 kJ/mol, in one whole spin. That functional also gave the harmonic vibrations (by finite differences), the dipoles, the Mayer bond orders and the Hirshfeld charges, whose free atoms are spherical, spin-restricted Hartree–Fock ones.", "energies": "Single points on those structures in def2-TZVPD, with no counterpoise correction. ωB97M-V is the main method, and each molecule has the spin that is lowest in it. Open shells are unrestricted, and so is a singlet saddle, pair's complex or molecule with a partly filled d shell, where ωB97X-D3(BJ) finds that lower. Those states were tested for stability only in that functional, from which the others start. The d⁰ molecules of Cr, Ru and Os were tested too, unless a doubt says otherwise, but are taken as open shells only where all four functionals prefer that by 8 kJ/mol or more, since exact exchange favours it. Other singlet molecules are restricted and untested. r²SCAN has no exact exchange, and usually puts barriers too low. Spin–orbit coupling is left out, but for the levels of free O, OH and halogen atoms, which are from separate first-order PBE0 runs in our DFT code.", "thermal_terms": "Ideal gases at 1 bar, of rigid rotors with unscaled harmonic vibrations, each in one conformer. The entropy of modes under about 100 cm⁻¹ is damped by Grimme's formula. All the methods share these terms.", "rates": "Transition-state theory from the free reactants over each saddle, with Eckart's tunnelling. That is in series with their meeting, as hard spheres 5 Å across, and with the products' parting, by detailed balance with such a meeting (or for a single product, with its falling apart at kT/h). They're forward rates, in the limit of high pressure, with any complex in a steady state. An error of 10 kJ/mol changes one eightfold at 300 °C. The shared entropies' error can be tenfold too, and isn't in the spread."}, "known_errors": ["Against measurements on small molecules, ωB97M-V missed three of our five marks. Its reaction enthalpies are off by 7 kJ/mol on average (8%) in 27 cases with no transition metal, which passed, and by 20 (24%) in 14 with one, which missed. Its 16 rates of abstraction are off threefold on average, which passed. Its 12 other rates are off twentyfold, and their changes between like cases by 106%, which missed. The worst are its only two of transition metals: Ti(NMe2)4 with NH3 is ten million times too slow, for no known reason, and Fe(CO)4 with H2, which changes spin, 20,000 times too fast. Its 20 activation energies are off by 7 kJ/mol (42%), which missed. In that order CCSD(T), which lacks that Ti case, is off by 6%, 16%, elevenfold, eightfold and 21%. Four more cases have no calculated rate. Nearly all the rates are of silanes and germanes, and none is of Mo, W, Ru, Rh or Ir, nor of an exchange between centres, a silylation, an addition to an oxo or a transfer of O.", "In 47 random cases with a rate, most of them small, a separate search from other random starts gave one over ten times higher in 1 (2%), by 300,000 times, and over ten times lower in 2.", "DFT refines only the potential's lowest saddle for a stage, unless that fails. "], "molecules": {"Rh(CH2CHCH2)3": {"spin": "singlet", "reacting_bonds": ["Rh–C 2.13 Å, order 0.49; summed over that group's 3 donor atoms, 1.77"], "charges_e": ["Rh +0.39"], "dipole_D": 0.42, "symmetry_number": 1}, "AlH(CH3)2": {"spin": "singlet", "reacting_bonds": ["Al–H 1.59 Å, order 0.94"], "charges_e": ["Al +0.55"], "dipole_D": 0.75, "symmetry_number": 2}, "RhH(CH2CHCH2)2": {"spin": "singlet", "reacting_bonds": ["Rh–H 1.52 Å, order 0.86"], "charges_e": ["Rh +0.29"], "dipole_D": 0.35, "symmetry_number": 1}, "Al(CH2CHCH2)(CH3)2": {"spin": "singlet", "reacting_bonds": ["Al–C 2.00 Å, order 0.89; summed over that group's 3 donor atoms, 1.48"], "charges_e": ["Al +0.49"], "dipole_D": 0.7, "symmetry_number": 1}}, "reaction_enthalpy_at_298_K_kJ_mol": {"ωB97M-V": 6.9, "PW6B95-D3(BJ)": 4.3, "PBE0-D3(BJ)": 1.6, "r²SCAN-D4": 2.1, "range": "5.3 kJ/mol, of values near zero", "signs": "too near zero to tell"}, "of_which_zero_point_kJ_mol": -0.8, "reaction_entropy_at_298_K_J_mol_K": 21.6, "ωB97M-V_reaction_free_energy_at_1_bar_kJ_mol": {"100 °C": -1.3, "200 °C": -3.6, "300 °C": -6.0, "400 °C": -8.4}, "paths": [{"whole_spin": "singlet", "tries": 256, "path": "The lowest found. A lower one may exist.", "stages": [{"imaginary_mode_cm-1": "286i", "enthalpy_over_the_free_reactants_at_298_K_kJ_mol": {"ωB97M-V": 10.8, "PW6B95-D3(BJ)": 0.5, "PBE0-D3(BJ)": 5.4, "r²SCAN-D4": 2.2, "range": "10.3 kJ/mol, of values near zero", "signs": "too near zero to tell"}, "of_which_zero_point_kJ_mol": 5.4, "entropy_at_298_K_J_mol_K": -194.7, "parting": ["Rh–C 2.29 Å, order 0.46; summed over that group's 3 donor atoms, 1.02", "Al–H 1.62 Å, order 0.75"], "forming": ["Rh–H 2.51 Å, order 0.16", "Al–C 2.16 Å, order 0.58; summed over that group's 3 donor atoms, 0.61"], "other_bonds_between_the_two": ["Rh–Al 3.09 Å, order 0.13"], "charge_on_the_first_reactants_atoms_e": 0.36, "structure_Å": "Rh 0.00 0.00 0.00; C -1.28 0.80 2.23; H -1.39 1.84 1.88; H -1.59 0.70 3.28; C -1.87 -0.21 1.38; H -1.93 -1.21 1.82; C -2.29 -0.05 0.07; H -2.55 0.93 -0.33; H -2.70 -0.91 -0.46; C -0.03 -0.94 -1.85; H -1.05 -1.25 -2.08; H 0.48 -0.44 -2.68; C 0.76 -1.75 -0.96; H 1.85 -1.77 -1.03; C 0.12 -2.23 0.18; H 0.71 -2.64 1.01; H -0.93 -2.52 0.14; C -0.20 2.06 -0.76; H -0.95 2.71 -0.32; H -0.27 1.91 -1.84; C 1.02 1.88 -0.09; H 1.15 2.30 0.91; C 1.91 0.86 -0.53; H 2.04 0.70 -1.60; H 2.76 0.61 0.11; Al 0.64 0.21 3.01; C 1.24 1.90 3.86; H 2.17 1.75 4.44; H 0.49 2.28 4.57; H 1.45 2.72 3.15; C 0.11 -1.30 4.18; H 0.98 -1.71 4.72; H -0.63 -1.01 4.95; H -0.33 -2.14 3.62; H 1.65 -0.31 1.86"}, {"saddle_between": "an intermediate with both the old and the new bonds and the products' complex, by descents on the potential, whose saddle is like this one", "imaginary_mode_cm-1": "113i", "enthalpy_over_the_free_reactants_at_298_K_kJ_mol": {"ωB97M-V": -41.0, "PW6B95-D3(BJ)": -45.9, "PBE0-D3(BJ)": -48.3, "r²SCAN-D4": -48.0, "range": "7.3 kJ/mol, 16% of their mean size", "signs": "agree"}, "of_which_zero_point_kJ_mol": 4.2, "entropy_at_298_K_J_mol_K": -172.7, "parting": ["Rh–C 2.89 Å, order 0.12", "Al–H 1.96 Å, order 0.20"], "forming": ["Rh–H 1.58 Å, order 0.64", "Al–C 2.03 Å, order 0.83; summed over that group's 3 donor atoms, 1.07"], "other_bonds_between_the_two": ["Rh–Al 2.59 Å, order 0.29"], "charge_on_the_first_reactants_atoms_e": 0.15, "structure_Å": "Rh 0.00 0.00 0.00; C 0.24 2.23 0.10; H -0.55 2.47 0.82; H 0.26 2.83 -0.81; C 1.40 1.58 0.54; H 2.30 1.59 -0.09; C 1.32 0.62 1.58; H 2.21 0.03 1.81; H 0.63 0.77 2.41; C -1.95 0.31 -0.93; H -2.00 0.52 -2.01; H -2.45 1.03 -0.28; C -1.78 -1.02 -0.49; H -1.65 -1.85 -1.19; C -1.49 -1.19 0.90; H -1.97 -0.53 1.64; H -1.25 -2.19 1.27; C 3.08 -0.75 -4.14; H 3.90 -0.32 -3.56; H 3.34 -1.34 -5.02; C 1.79 -0.55 -3.80; H 1.02 -1.02 -4.41; C 1.32 0.17 -2.57; H 2.02 0.97 -2.29; H 0.32 0.59 -2.72; Al 1.63 -1.46 -1.39; C 3.44 -1.51 -0.62; H 4.17 -1.96 -1.31; H 3.46 -2.13 0.30; H 3.82 -0.51 -0.34; C 0.77 -3.14 -1.96; H 1.48 -3.77 -2.51; H -0.10 -2.97 -2.62; H 0.41 -3.73 -1.10; H 0.76 -1.33 0.36"}], "lowest_complexes_found": [{"what": "an intermediate with both the old and the new bonds", "enthalpy_over_the_free_reactants_at_298_K_kJ_mol": {"ωB97M-V": -93.7, "PW6B95-D3(BJ)": -95.5, "PBE0-D3(BJ)": -100.4, "r²SCAN-D4": -98.5, "range": "6.7 kJ/mol, 7% of their mean size", "signs": "agree"}, "entropy_at_298_K_J_mol_K": -185.1, "parting": ["Rh–C 2.34 Å, order 0.45; summed over that group's 3 donor atoms, 0.70", "Al–H 1.76 Å, order 0.37"], "forming": ["Rh–H 1.64 Å, order 0.54", "Al–C 2.02 Å, order 0.82; summed over that group's 3 donor atoms, 0.91"], "other_bonds_between_the_two": ["Rh–Al 3.01 Å, order 0.17"], "charge_on_the_first_reactants_atoms_e": 0.17}, {"what": "the reactants' complex", "enthalpy_over_the_free_reactants_at_298_K_kJ_mol": {"ωB97M-V": -48.0, "PW6B95-D3(BJ)": -56.2, "PBE0-D3(BJ)": -43.1, "r²SCAN-D4": -39.3, "range": "16.9 kJ/mol, 36% of their mean size", "signs": "agree"}, "entropy_at_298_K_J_mol_K": -199.3, "parting": ["Rh–C 2.17 Å, order 0.46; summed over that group's 3 donor atoms, 1.78", "Al–H 1.61 Å, order 0.93"], "forming": ["Rh–H 3.44 Å, order 0.03", "Al–C 2.93 Å, order 0.03"], "other_bonds_between_the_two": ["Rh–Al 2.79 Å, order 0.18"], "charge_on_the_first_reactants_atoms_e": 0.37}]}], "rates": {"°C": [100, 200, 300, 400], "log10_rate_constant_cm3_per_molecule_and_s": {"ωB97M-V": [-18.1, -17.6, -17.2, -16.9], "PW6B95-D3(BJ)": [-16.7, -16.5, -16.3, -16.1], "PBE0-D3(BJ)": [-17.3, -17.0, -16.7, -16.5], "r²SCAN-D4": [-16.9, -16.6, -16.4, -16.3], "range": [1.4, 1.1, 0.9, 0.8]}, "ωB97M-V_log10_chance_per_collision": [-8.6, -8.1, -7.8, -7.6], "ωB97M-V_limited_at_300_°C_by": "a saddle", "ωB97M-V_tunnelling_factor_at_the_highest_saddle": [1.1, 1.0, 1.0, 1.0]}, "run_times": ["search over shapes, conformers and spins, with the learned potential OrbMol-v2 (25 atoms): 241 s on 16 vCPUs (AMD EPYC).", "ωB97X-D3(BJ) relaxations and vibrations, and single points in four functionals, in PySCF, 3 runs (17 to 25 atoms): 401 to 2,402 s each on 8 vCPUs (AMD EPYC).", "search over shapes, conformers and spins, with the learned potential OrbMol-v2, 3 runs (10 to 18 atoms): 15 to 109 s each on 4 vCPUs (AMD EPYC, Intel Xeon).", "ωB97X-D3(BJ) relaxations and vibrations, and single points in four functionals, in PySCF (10 atoms): 106 s on 4 vCPUs (AMD EPYC).", "search for a reaction's path, with the learned potential OrbMol-v2, 2 runs (35 atoms): 2,340 to 2,690 s each on 16 vCPUs (AMD EPYC).", "ωB97X-D3(BJ) saddle search and vibrations, and single points in four functionals, in PySCF, 2 runs (35 atoms): 3,920 to 4,593 s each on 16 vCPUs (AMD EPYC, Intel Xeon).", "ωB97X-D3(BJ) relaxation of a complex, its vibrations, and single points in four functionals, in PySCF, 2 runs (35 atoms): 4,694 to 5,600 s each on 16 vCPUs (AMD EPYC)."]}